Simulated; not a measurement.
{"property": "migration barrier, by several methods", "host": "RbBr", "host_structure": "rock-salt", "defect": "vacancy of Rb", "charge": -1, "unpaired_electrons": 0, "definition": "One hop of an atom of Rb into the fully charged vacancy, over the shortest distance between two sites of that element (in r²SCAN's perfect crystal, 4.90 Å), counted from the lower of its two ends. It had one elastic band, and no other path or form was sought, so it needn't be the barrier to long-range diffusion. That charge needn't be the stable one.", "in_every_method": "The structures are r²SCAN's, in fixed supercells on the host's r²SCAN lattice, and the other methods' values are at those. A method shares the doubts of those that it builds on. There is no zero-point, thermal or spin–orbit term, and the two functionals have no added dispersion term. The supercells have no spin polarisation. A charged cell has a uniform background, and no correction, which would nearly cancel in a barrier.", "check_against_measurements": "The measured barriers were in cubic halides, LiH, MgO and SrTiO₃, and all but one were under 1 eV, so they say little of other oxides, nitrides or higher charges, whose errors may be several times as large.", "methods": [{"method": "r²SCAN", "program": "dft", "how": "Plane-wave PAW DFT at 520 eV, in 216 sites. The structures were relaxed with Γ alone, and the value is from single points with one mean-value k-point.", "known_error": "It missed 18 measured barriers of vacancies in simple salts and oxides by 0.10 eV on average (at worst 0.34 too low).", "barrier_eV": 0.62, "energies_of_the_band's_images_as_relaxed_eV": [0.0, 0.11, 0.46, 0.62, 0.46, 0.11, 0.0]}, {"method": "HSE06", "program": "dft", "how": "r²SCAN's value, plus the change from r²SCAN to HSE06 in self-consistent single points, in 64 sites at 520 eV with one mean-value k-point.", "known_error": "It missed 18 measured barriers of vacancies in simple salts and oxides by 0.12 eV on average (at worst 0.38 too low).", "barrier_eV": 0.61}, {"method": "RPA+ on r²SCAN's orbitals", "program": "dft", "how": "r²SCAN's value, plus the change from r²SCAN to exact exchange with random-phase correlation and a local short-range correction, evaluated once on r²SCAN's orbitals. That is for the whole cell of 64 sites at 500 eV, without the cores' correlation, at the one k-point (½, ½, 0).", "known_error": "It missed 18 measured barriers of vacancies in simple salts and oxides by 0.09 eV on average (at worst 0.33 too low). Another k-point moved its change by up to 0.24 eV in a test with a small gap, and by 0.03 or less in four others.", "barrier_eV": 0.67, "each_run_with_its_scf": ["18.1 minutes on 32 vCPUs, with 18 GiB", "20.1 minutes on 32 vCPUs, with 18 GiB"]}, {"method": "RPA+ on HSE06's orbitals", "program": "dft", "how": "HSE06's value, plus the change from HSE06 to exact exchange with random-phase correlation and a local short-range correction, evaluated once on HSE06's orbitals. That is for the whole cell of 64 sites at 500 eV, without the cores' correlation, at the one k-point (½, ½, 0).", "known_error": "It missed 18 measured barriers of vacancies in simple salts and oxides by 0.09 eV on average (at worst 0.34 too low). Other k-points moved its change by up to 0.05 eV in five hops in Si and Ge.", "barrier_eV": 0.67, "each_run_with_its_scf": ["22.9 minutes on 32 vCPUs, with 26 GiB", "22.6 minutes on 32 vCPUs, with 26 GiB"]}, {"method": "CCSD(T) embedded in RPA+", "program": "dft", "how": "The value in RPA+ on HSE06's orbitals, plus the change when coupled cluster with singles, doubles and perturbative triples replaces it for 64 electrons on and around 1 Rb and 7 Br, in the same cell and at the same k-point. It keeps about 8 to 11 virtual natural orbitals for each occupied one, with an MP2 correction for more. The rest of the crystal stays in RPA+.", "known_error": "It missed 18 measured barriers of vacancies in simple salts and oxides by 0.09 eV on average (at worst 0.34 too low). A larger region or more virtual orbitals moved it by up to 0.03 eV in five simple closed-shell hops.", "barrier_eV": 0.67, "each_run_with_its_scf_and_rpa": ["67.5 minutes on 60 vCPUs, with 69 GiB", "73.3 minutes on 60 vCPUs, with 69 GiB"]}], "warnings_in_those_runs": {"correlation_precision": "With these settings, the correlated method runs partly below double precision."}, "structures": {"about": "r²SCAN's places in the smaller cell, in Å, of the atoms near the change, at the minimum and then at the saddle, where like atoms are paired by nearness. A star marks CCSD(T)'s region.", "unit_cell_ang": [[6.926, 0.0, 0.0], [0.0, 6.926, 0.0], [0.0, 0.0, 6.926]], "supercell_ang": [[13.851, 0.0, 0.0], [0.0, 13.851, 0.0], [0.0, 0.0, 13.851]], "atoms": ["Rb* 0.00 0.00 0.00 → -1.67 0.50 1.67", "Br* 0.21 0.00 3.40 → 0.53 0.00 3.87", "Br* -3.40 0.00 -0.21 → -3.87 0.00 -0.53", "Br* 0.08 -3.48 -0.08 → -0.06 -3.54 0.06", "Br* 0.08 3.48 -0.08 → -0.14 3.41 0.14", "Br* 3.53 0.00 -0.09 → 3.44 -0.01 0.00", "Br* 0.09 0.00 -3.53 → 0.00 -0.01 -3.44", "Br* -3.40 3.60 3.40 → -3.20 3.41 3.20"]}, "run_times": ["r²SCAN relaxation of the crystal, in the DFT code (8 atoms): 13 s on 16 vCPUs (AMD EPYC).", "r²SCAN relaxation, in the DFT code, 4 runs (63 to 215 atoms): 17 to 90 s each on 16 vCPUs (AMD EPYC).", "r²SCAN elastic band, in the DFT code, 2 runs (63 to 215 atoms): 67 to 257 s each on 32 vCPUs (AMD EPYC).", "r²SCAN single point, in the DFT code, 4 runs (63 to 215 atoms): 11 to 140 s each on 16 vCPUs (AMD EPYC).", "HSE06 single point, in the DFT code, 2 runs (63 atoms): 72 to 79 s each on 16 vCPUs (AMD EPYC).", "RPA+ single point on r²SCAN's orbitals, in the DFT code, 2 runs (63 atoms): 1,086 to 1,209 s each on 32 vCPUs (AMD EPYC).", "RPA+ single point on HSE06's orbitals, in the DFT code, 2 runs (63 atoms): 1,355 to 1,376 s each on 32 vCPUs (AMD EPYC).", "CCSD(T) within RPA+ single point on HSE06's orbitals, in the DFT code, 2 runs (63 atoms): 4,053 to 4,403 s each on 60 vCPUs (Intel Xeon)."]}